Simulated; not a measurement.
{"series": "Adsorption of single atoms on amorphous InGaZnO₄ with 6.9 OH per nm²", "what_changes": "the element", "about": "These values are gathered from the members' own records, and the series may have further members that aren't given here. A pair of members is compared in the methods that have both. The methods disagree on it if two put it in opposite orders, each by more than any stated margin, and it's otherwise too close to tell if one is within that margin. Signs are counted likewise. A percentage is null where the mean size is within the margin. Agreement between methods doesn't show that they're right.", "quantities": [{"quantity": "adsorption energy, in eV", "methods_and_checks": ["Plane-wave PAW DFT, with one adsorbate in a periodic slab's cell. A learned potential proposed the poses, r²SCAN+rVV10 relaxed the best, and the other functionals took its lowest structure, which they relaxed again on metals and left as it was elsewhere, so another form may be lower in them. Each value is for the lowest structure found in which the adsorbate stays whole, counted from the clean slab and the free adsorbate, and is negative for binding. A member that reacted in every start, or in effect in its lowest structure, is missing. Reactions weren't searched for and no barrier was calculated, so a member with no remark on a lower product may be only metastable too. Members can also differ in their cell, as each one's coverage shows, and unlike surfaces in their slab's thickness and in how fully they're ended."], "members": [{"member": "H", "note": "0.9 per nm²; H bonded to the surface's O at 0.96 Å, with 1 Zn–O and 1 Ga–O bonds of the slab opened; counted from a metastable form of the clean slab; on a denser k-mesh than usual; this state may have a partly filled band, so its energy may depend more than usual on the coverage; its class is unchecked against measurements; its own record has a doubt", "r²SCAN+rVV10": -2.5, "rev-vdW-DF2": -2.82, "RPBE-D3": -2.68}, {"member": "N", "note": "0.9 per nm²; N bonded to the surface's Zn at 1.91 Å, with 1 Zn–O and 1 Ga–O bonds of the slab opened; counted from a metastable form of the clean slab; its class is unchecked against measurements", "r²SCAN+rVV10": -1.76, "rev-vdW-DF2": -2.16, "RPBE-D3": -2.05, "HSE06-D3": -1.81, "ωB97M-V": -1.66}, {"member": "O", "note": "0.9 per nm²; O bonded to the surface's Ga at 1.87 Å, with 1 Ga–O bond of the slab opened; counted from a metastable form of the clean slab; its class is unchecked against measurements", "r²SCAN+rVV10": -2.28, "rev-vdW-DF2": -2.62, "RPBE-D3": -2.32, "HSE06-D3": -2.09, "ωB97M-V": -2.21}, {"member": "F", "note": "0.9 per nm²; F bonded to the surface's Ga at 1.85 Å; counted from a metastable form of the clean slab; its class is unchecked against measurements", "r²SCAN+rVV10": -2.59, "rev-vdW-DF2": -2.65, "RPBE-D3": -2.16, "HSE06-D3": -1.92, "ωB97M-V": -1.89}, {"member": "Cl", "note": "0.9 per nm²; Cl bonded to the surface's Ga at 2.26 Å, hydrogen-bonded; counted from a metastable form of the clean slab; its class is unchecked against measurements", "r²SCAN+rVV10": -1.68, "rev-vdW-DF2": -1.46, "RPBE-D3": -1.14, "HSE06-D3": -1.15, "ωB97M-V": -0.97}], "agreement": {"margin": 0.05, "all methods": {"on_each_member's_sign": {"agree": 5, "disagree": 0}, "on_each_pair's_order": {"agree": 8, "disagree": 2}}, "rev-vdW-DF2 against r²SCAN+rVV10": {"on_each_member's_sign": {"agree": 5, "disagree": 0}, "on_each_pair's_order": {"agree": 8, "disagree": 1, "too_close_to_tell": 1}, "mean_difference": -0.18, "mean_absolute_difference_as_percent_of_the_mean_size": 12.4, "mean_absolute_difference_in_changes_between_members_as_percent_of_their_mean_size": 59.4}, "RPBE-D3 against r²SCAN+rVV10": {"on_each_member's_sign": {"agree": 5, "disagree": 0}, "on_each_pair's_order": {"agree": 8, "disagree": 2}, "mean_difference": 0.092, "mean_absolute_difference_as_percent_of_the_mean_size": 13.7, "mean_absolute_difference_in_changes_between_members_as_percent_of_their_mean_size": 88.7}, "HSE06-D3 against r²SCAN+rVV10": {"on_each_member's_sign": {"agree": 4, "disagree": 0}, "on_each_pair's_order": {"agree": 5, "disagree": 1}, "mean_difference": 0.335, "mean_absolute_difference_as_percent_of_the_mean_size": 17.3, "mean_absolute_difference_in_changes_between_members_as_percent_of_their_mean_size": 76.9}, "ωB97M-V against r²SCAN+rVV10": {"on_each_member's_sign": {"agree": 4, "disagree": 0}, "on_each_pair's_order": {"agree": 5, "disagree": 1}, "mean_difference": 0.395, "mean_absolute_difference_as_percent_of_the_mean_size": 19.0, "mean_absolute_difference_in_changes_between_members_as_percent_of_their_mean_size": 77.5}}}]}